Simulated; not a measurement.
{"series": "Thermal ALD on Rh(111) with HI and then H2", "what_changes": "the metal's precursor", "about": "These values are gathered from the members' own records, and the series may have further members that aren't given here. A pair of members is compared in the methods that have both. The methods disagree on it if two put it in opposite orders, each by more than any stated margin, and it's otherwise too close to tell if one is within that margin. Signs are counted likewise. A percentage is null where the mean size is within the margin. Agreement between methods doesn't show that they're right.", "quantities": [{"quantity": "the lowest temperature at which the film grows, limited or not, in K", "methods_and_checks": ["Our own mean-field simulations of thermal ALD on one face of the film, every 25 °C from 50 to 650 °C, with rate constants from plane-wave DFT: rev-vdW-DF2's structures and vibrations, and each functional's single points. The model has only the film's own surface and buries free carbon only where a quantity says so, so it can miss the decomposition that ends a real window. It assumes that by-products never return, so that an uphill cycle can run, that a dose of Si or B limits itself, and that just one layer of a compound film can react in a cycle, and mixes freely. It also assumes that H and a co-reactant's own species don't crowd the precursor's, though in DFT's layers they do. Many windows rest on that, so a note gives rev-vdW-DF2's value with shared crowding where it differs. Each cycle has its own list of steps, whose choice can change a carbon-bearing precursor's growth hundreds of times, and decide whether there is any. A full layer can jam, since a step's products need their whole size in it, which can give a false lack of growth. Growth can be very sensitive to those sizes: making one residue 7% smaller cut one cycle's a hundredfold, and giving fragments that differ only in H their own sizes, in place of one, moved some onsets by over 200 K, in several functionals alike. Growth counts as the film's where it's near its composition, the precursor doesn't go on depositing with its residues, and no one foreign solid stays favoured, with over one atom a nm² of its foreign elements on the face, through all the doses (in unlimited growth, the precursor's) of the last cycle, or of most of the last ones where they swing. One usually is after some dose, so a real film may be impure. Growth doesn't count as self-limited where a longer dose of the precursor, or of a co-reactant with Al or Zn, was found to raise the deposit steeply, to several layers. All four functionals put every checked deposition from a halide, a carbonyl or RuO4 too far uphill, by about half of its enthalpy's mean size, so a lack of growth, or etching, may be false even where they agree. This model missed our pass mark against published processes (70% of each outcome right, and temperatures within 50 K, better than guessing their median and 75% in order). So did an earlier version, whose cases guided its changes. It ran at its own doses, on flat faces, and is fitted to no case, but wasn't built blind to any. Growth counted, self-limited or not, at any temperature that the paper tried, unless one foreign solid stayed favoured. The figures are rev-vdW-DF2's. Its new cases are too few for a pass. Of 6 processes that grew the metal, it grew it in 3, but all of those are just old cases with one more dose. In 6 that grew an oxide or a nitride, it grew no metal, but nothing else either. For 7 precursors, its temperatures of decomposition were a mean 219 K from the published ones (42% of the absolute temperature; +162 K with its sign), or 120 K (23%; +40 K) if their carbon can become graphite, against 85 K for guessing their median. Many of the published ones are only upper bounds, and one is disputed. On the old cases, which are no test of the changes, it grew the metal in 19 of the 24 that did (RPBE in 4, and rev-vdW-DF2 in 2 if every adsorbate crowds every other), and wrongly in 3 of the 11 that didn't. It was off by 78 K (16%; +58 K) in 18 lowest reported temperatures of growth, against 47 K for guessing, and by 267 K (50%; +255 K) in 8 of decomposition, or 126 K (24%; +37 K) with graphite, against 86 K. Temperatures outside 50 to 650 °C count as those ends, and without graphite 9 of the 15 precursors didn't decompose below 650 °C. Most of the processes that grew the metal burn the ligands of Ru, Rh or Ir, and none confirms the model's growth from a chloride, or of a silicide or an aluminide. The model also missed our pass mark on published processes for Co, Cu, Ni, Pt, W and four nitrides, with no silicide or aluminide among them. They were listed beforehand, but the model was then changed after runs on closely related cycles, and a few weren't calculated. In rev-vdW-DF2 it grew the metal in 13 of 15 that did (7 if every adsorbate crowds every other, and 4 in RPBE), though two of those were only a Cu precursor's own decomposition. The count stayed at 13 until more of nitrogen's steps were added, which made it 14, but that came after these results had been seen, so the gain is no test. It grew the metal in just 2 of 12 more that had been set aside as poorer tests. It grew a conducting nitride in 2 of 10 that did, and only from 450 °C. Of 28 that gave an oxide, another nitride or nothing, it wrongly grew the conductor in 11 (4 with that crowding), and nothing in 14. With O₂ or O₃ as the only co-reactant, all 12 processes of Co, Cu, Ni and W really gave oxides, but it gave the metal in 7. It was off by a mean 122 K (23% of the absolute temperature; +89 K with its sign) in 11 lowest reported temperatures of growth, most of all on the nitrides, against 79 K for guessing their median. In 11 temperatures of decomposition, many only bounds and none on Cu or Ni, it was off by 264 K (51%; +264 K), or 135 K (26%; +84 K) with graphite, against 66 K. Those figures count as 650 °C the 2 that didn't grow below that, and the 7 that didn't decompose (1 with graphite)."], "members": [{"member": "Rh(C2H4)2(acac)", "note": "None up to 923 K in RPBE. The cycles already deposit from 398 K in optB88-vdW (solid C), and only the favouring of that solid keeps this from counting. How much of it would form wasn't calculated. At 275 °C rev-vdW-DF2 favours solid C after Rh(C2H4)2(acac), by 1.03 eV an atom; and C after HI, by 0.81 eV an atom. The model keeps such atoms on top, for another dose to remove, so a real film may be less pure, or that solid. The precursor's carbon has no sink in the model's main runs, so any that stays shuts the face, and limits the growth by assumption. A lack of deposition by the precursor alone, or a window's upper end, is therefore no sign that it's stable.", "rev-vdW-DF2": 398.0, "r²SCAN+rVV10": 448.0, "optB88-vdW": 448.0}, {"member": "Rh(C2H4)2Cp", "note": "None up to 923 K in RPBE. With shared crowding, 623 K. The cycles already deposit from 498 K in rev-vdW-DF2 (solid C) and 473 K in optB88-vdW (solid C), and only the favouring of that solid keeps this from counting. How much of it would form wasn't calculated. At 350 °C rev-vdW-DF2 favours solid C after Rh(C2H4)2Cp, by 0.92 eV an atom; and C after HI, by 0.52 eV an atom. The model keeps such atoms on top, for another dose to remove, so a real film may be less pure, or that solid. The precursor's carbon has no sink in the model's main runs, so any that stays shuts the face, and limits the growth by assumption. A lack of deposition by the precursor alone, or a window's upper end, is therefore no sign that it's stable. In the other limit, if its carbon can also become graphite with no barrier, which may be too easy, the precursor alone first goes on depositing at 350 °C in rev-vdW-DF2. At 200 °C in r²SCAN+rVV10 the cycles don't settle, but swing, and their mean is given. Such swings need the model's uniform layer, and may not be real.", "r²SCAN+rVV10": 473.0}, {"member": "Rh(CH2CHCH2)(CO)2", "note": "None up to 923 K in RPBE. With shared crowding, 473 K. The cycles already deposit from 348 K in RPBE (solid C), and only the favouring of that solid keeps this from counting. How much of it would form wasn't calculated. At 200 °C rev-vdW-DF2 favours solid C after Rh(CH2CHCH2)(CO)2, by 1.19 eV an atom; and C after HI, by 0.74 eV an atom. The model keeps such atoms on top, for another dose to remove, so a real film may be less pure, or that solid. The precursor's carbon has no sink in the model's main runs, so any that stays shuts the face, and limits the growth by assumption. A lack of deposition by the precursor alone, or a window's upper end, is therefore no sign that it's stable. In the other limit, if its carbon can also become graphite with no barrier, which may be too easy, the precursor alone first goes on depositing at 200 °C in rev-vdW-DF2.", "rev-vdW-DF2": 373.0, "r²SCAN+rVV10": 398.0, "optB88-vdW": 348.0}, {"member": "Rh(CH2CHCH2)3", "note": "Perhaps lower in rev-vdW-DF2 and RPBE. With shared crowding, 348 K. The cycles already deposit from 323 K in r²SCAN+rVV10 (solid RhI3) and 323 K in optB88-vdW (solid RhI3), and only the favouring of that solid keeps this from counting. How much of it would form wasn't calculated. At 250 °C rev-vdW-DF2 favours solid C after Rh(CH2CHCH2)3, by 1.16 eV an atom; and C after HI, by 0.83 eV an atom. The model keeps such atoms on top, for another dose to remove, so a real film may be less pure, or that solid. As the precursor lands, a ligand already lets go of much of its hold on the metal, so its binding includes that, and its first barriers aren't those of the whole molecule. Whether a search finds such a form is partly chance, and can make similar precursors' binding differ by over 2 eV. The precursor's carbon has no sink in the model's main runs, so any that stays shuts the face, and limits the growth by assumption. A lack of deposition by the precursor alone, or a window's upper end, is therefore no sign that it's stable.", "rev-vdW-DF2": 323.0, "r²SCAN+rVV10": 348.0, "optB88-vdW": 348.0, "RPBE": 323.0}, {"member": "Rh(CH2CHCHCH2)Cp", "note": "Perhaps lower in RPBE. With shared crowding, 598 K. The cycles already deposit from 398 K in rev-vdW-DF2 (solid C), 323 K in r²SCAN+rVV10 (solid RhI3) and 423 K in optB88-vdW (solid C), and only the favouring of that solid keeps this from counting. How much of it would form wasn't calculated. At 350 °C rev-vdW-DF2 favours solid C after Rh(CH2CHCHCH2)Cp, by 0.97 eV an atom; and C after HI, by 0.84 eV an atom. The model keeps such atoms on top, for another dose to remove, so a real film may be less pure, or that solid. As the precursor lands, a ligand already lets go of much of its hold on the metal, so its binding includes that, and its first barriers aren't those of the whole molecule. Whether a search finds such a form is partly chance, and can make similar precursors' binding differ by over 2 eV. The precursor's carbon has no sink in the model's main runs, so any that stays shuts the face, and limits the growth by assumption. A lack of deposition by the precursor alone, or a window's upper end, is therefore no sign that it's stable. In the other limit, if its carbon can also become graphite with no barrier, which may be too easy, the precursor alone first goes on depositing at 450 °C in rev-vdW-DF2.", "rev-vdW-DF2": 448.0, "r²SCAN+rVV10": 423.0, "optB88-vdW": 598.0, "RPBE": 323.0}, {"member": "Rh(EtCp)(CO)2", "note": "None up to 923 K in RPBE. With shared crowding, 623 K. The cycles already deposit from 348 K in RPBE (solid C), and only the favouring of that solid keeps this from counting. How much of it would form wasn't calculated. At 350 °C rev-vdW-DF2 favours solid C after Rh(EtCp)(CO)2, by 0.94 eV an atom; and C after HI, by 0.82 eV an atom. The model keeps such atoms on top, for another dose to remove, so a real film may be less pure, or that solid. The precursor's carbon has no sink in the model's main runs, so any that stays shuts the face, and limits the growth by assumption. A lack of deposition by the precursor alone, or a window's upper end, is therefore no sign that it's stable. In the other limit, if its carbon can also become graphite with no barrier, which may be too easy, the precursor alone first goes on depositing at 325 °C in rev-vdW-DF2.", "rev-vdW-DF2": 398.0, "r²SCAN+rVV10": 423.0, "optB88-vdW": 373.0}, {"member": "Rh(EtCp)(chd)", "note": "None up to 923 K in RPBE. With shared crowding, 598 K. The cycles already deposit from 548 K in rev-vdW-DF2 (solid C) and 523 K in optB88-vdW (solid C), and only the favouring of that solid keeps this from counting. How much of it would form wasn't calculated. At 350 °C rev-vdW-DF2 favours solid C after Rh(EtCp)(chd), by 0.81 eV an atom; and C after HI, by 0.71 eV an atom. The model keeps such atoms on top, for another dose to remove, so a real film may be less pure, or that solid. The precursor's carbon has no sink in the model's main runs, so any that stays shuts the face, and limits the growth by assumption. A lack of deposition by the precursor alone, or a window's upper end, is therefore no sign that it's stable. In the other limit, if its carbon can also become graphite with no barrier, which may be too easy, the precursor alone first goes on depositing at 325 °C in rev-vdW-DF2."}, {"member": "Rh(EtCp)(cod)", "note": "None up to 923 K in RPBE. With shared crowding, 673 K. The cycles already deposit from 523 K in optB88-vdW (solid C), and only the favouring of that solid keeps this from counting. How much of it would form wasn't calculated. At 375 °C rev-vdW-DF2 favours solid C after Rh(EtCp)(cod), by 0.82 eV an atom; and C after HI, by 0.68 eV an atom. The model keeps such atoms on top, for another dose to remove, so a real film may be less pure, or that solid. The precursor's carbon has no sink in the model's main runs, so any that stays shuts the face, and limits the growth by assumption. A lack of deposition by the precursor alone, or a window's upper end, is therefore no sign that it's stable. In the other limit, if its carbon can also become graphite with no barrier, which may be too easy, the precursor alone first goes on depositing at 325 °C in rev-vdW-DF2. At 225 to 250 °C in r²SCAN+rVV10; 250 °C in optB88-vdW the cycles don't settle, but swing, and their mean is given. Such swings need the model's uniform layer, and may not be real.", "rev-vdW-DF2": 548.0, "optB88-vdW": 548.0}, {"member": "Rh(Me-amd)(CO)2", "note": "None up to 923 K in optB88-vdW. With shared crowding, none. The cycles already deposit from 548 K in rev-vdW-DF2 (solid C) and 548 K in optB88-vdW (solid C), and only the favouring of that solid keeps this from counting. How much of it would form wasn't calculated. The model keeps such atoms on top, for another dose to remove, so a real film may be less pure, or that solid. That run has only the shared steps, and may crowd the precursor's own O, N or Si differently, so either result may be false. The precursor's carbon has no sink in the model's main runs, so any that stays shuts the face, and limits the growth by assumption. A lack of deposition by the precursor alone, or a window's upper end, is therefore no sign that it's stable. In the other limit, if its carbon can also become graphite with no barrier, which may be too easy, the precursor alone first goes on depositing at 275 °C in rev-vdW-DF2. Only thresholds tell the two apart, so it may still rise in step with the dose.", "RPBE": 348.0}, {"member": "Rh(MeCp)(chd)", "note": "None up to 923 K in RPBE. With shared crowding, 673 K. How much of it would form wasn't calculated. At 400 °C rev-vdW-DF2 favours solid C after Rh(MeCp)(chd), by 1.04 eV an atom; and C after HI, by 0.61 eV an atom. The model keeps such atoms on top, for another dose to remove, so a real film may be less pure, or that solid. The precursor's carbon has no sink in the model's main runs, so any that stays shuts the face, and limits the growth by assumption. A lack of deposition by the precursor alone, or a window's upper end, is therefore no sign that it's stable. In the other limit, if its carbon can also become graphite with no barrier, which may be too easy, the precursor alone first goes on depositing at 375 °C in rev-vdW-DF2.", "rev-vdW-DF2": 648.0, "r²SCAN+rVV10": 598.0, "optB88-vdW": 648.0}, {"member": "Rh(acac)(CO)2", "note": "With shared crowding, 498 K. The cycles already deposit from 398 K in rev-vdW-DF2 (solid C), 398 K in optB88-vdW (solid C) and 473 K in RPBE (solid C), and only the favouring of that solid keeps this from counting. How much of it would form wasn't calculated. At 250 °C rev-vdW-DF2 favours solid C after Rh(acac)(CO)2, by 1.16 eV an atom; and C after HI, by 0.83 eV an atom. The model keeps such atoms on top, for another dose to remove, so a real film may be less pure, or that solid. The precursor's carbon has no sink in the model's main runs, so any that stays shuts the face, and limits the growth by assumption. A lack of deposition by the precursor alone, or a window's upper end, is therefore no sign that it's stable. Near or below the simulated amounts of CHC*, DFT's layers rebuild the face or react, so their saturation is unsure, and a real face may go on reacting.", "rev-vdW-DF2": 473.0, "r²SCAN+rVV10": 448.0, "optB88-vdW": 473.0, "RPBE": 698.0}, {"member": "Rh(acac)(cod)", "note": "None up to 923 K in RPBE. With shared crowding, 673 K. How much of it would form wasn't calculated. At 400 °C rev-vdW-DF2 favours solid C after Rh(acac)(cod), by 0.93 eV an atom; and C after HI, by 0.54 eV an atom. The model keeps such atoms on top, for another dose to remove, so a real film may be less pure, or that solid. The precursor's carbon has no sink in the model's main runs, so any that stays shuts the face, and limits the growth by assumption. A lack of deposition by the precursor alone, or a window's upper end, is therefore no sign that it's stable. In the other limit, if its carbon can also become graphite with no barrier, which may be too easy, the precursor alone first goes on depositing at 375 °C in rev-vdW-DF2. At 225 to 250 °C in optB88-vdW the cycles don't settle, but swing, and their mean is given. Such swings need the model's uniform layer, and may not be real.", "rev-vdW-DF2": 648.0, "optB88-vdW": 673.0}, {"member": "Rh(acac)3", "note": "None up to 923 K in RPBE. With shared crowding, 873 K. The model keeps such atoms on top, for another dose to remove, so a real film may be less pure, or that solid. The precursor's carbon has no sink in the model's main runs, so any that stays shuts the face, and limits the growth by assumption. A lack of deposition by the precursor alone, or a window's upper end, is therefore no sign that it's stable. In the other limit, if its carbon can also become graphite with no barrier, which may be too easy, the precursor alone first goes on depositing at 225 °C in rev-vdW-DF2.", "rev-vdW-DF2": 473.0, "r²SCAN+rVV10": 498.0, "optB88-vdW": 448.0}, {"member": "Rh(cod)Cp", "note": "None up to 923 K in RPBE. With shared crowding, 623 K. The cycles already deposit from 498 K in rev-vdW-DF2 (solid C) and 498 K in optB88-vdW (solid C), and only the favouring of that solid keeps this from counting. How much of it would form wasn't calculated. At 350 °C rev-vdW-DF2 favours solid C after Rh(cod)Cp, by 1.00 eV an atom; and C after HI, by 0.78 eV an atom. The model keeps such atoms on top, for another dose to remove, so a real film may be less pure, or that solid. The precursor's carbon has no sink in the model's main runs, so any that stays shuts the face, and limits the growth by assumption. A lack of deposition by the precursor alone, or a window's upper end, is therefore no sign that it's stable. In the other limit, if its carbon can also become graphite with no barrier, which may be too easy, the precursor alone first goes on depositing at 375 °C in rev-vdW-DF2. Such swings need the model's uniform layer, and may not be real.", "r²SCAN+rVV10": 498.0, "optB88-vdW": 598.0}, {"member": "Rh(hfac)(CO)2", "note": "With shared crowding, 623 K. The cycles already deposit from 398 K in rev-vdW-DF2 (solid C) and 398 K in optB88-vdW (solid C), and only the favouring of that solid keeps this from counting. How much of it would form wasn't calculated. At 275 °C rev-vdW-DF2 favours solid C after Rh(hfac)(CO)2, by 0.78 eV an atom; and C after HI, by 0.43 eV an atom. The model keeps such atoms on top, for another dose to remove, so a real film may be less pure, or that solid. The precursor's carbon has no sink in the model's main runs, so any that stays shuts the face, and limits the growth by assumption. A lack of deposition by the precursor alone, or a window's upper end, is therefore no sign that it's stable. In the other limit, if its carbon can also become graphite with no barrier, which may be too easy, the precursor alone still stops up to 650 °C in rev-vdW-DF2. Other residues, or fragments that don't reach bare C, can still shut the face, so that is no sign of stability either. RhF3 leaves as fast as its vapour pressure in the model allows at 400 to 450 °C in rev-vdW-DF2; 500 to 600 °C in r²SCAN+rVV10; 450 to 500 °C in optB88-vdW. That rate is an upper bound, and the pressure can be several powers of ten off, so any etching, onset or end of growth there is unsure. At 275 to 325 °C in RPBE the cycles don't settle, but swing, and their mean is given. Such swings need the model's uniform layer, and may not be real.", "rev-vdW-DF2": 423.0, "r²SCAN+rVV10": 448.0, "optB88-vdW": 423.0}, {"member": "RhCl3", "note": "Perhaps lower in RPBE. With shared crowding, 423 K. In rev-vdW-DF2, if it is as volatile as RhI3, RhCl3's dose is over 10,000 times its vapour pressure at 50 to 575 °C, so it would probably just condense there. The model doesn't let it, so any growth there may be false.", "rev-vdW-DF2": 373.0, "r²SCAN+rVV10": 398.0, "optB88-vdW": 373.0, "RPBE": 323.0}, {"member": "RhCp(CO)2", "note": "With shared crowding, 598 K. The cycles already deposit from 373 K in rev-vdW-DF2 (solid C) and 373 K in optB88-vdW (solid C), and only the favouring of that solid keeps this from counting. How much of it would form wasn't calculated. At 350 °C rev-vdW-DF2 favours solid C after RhCp(CO)2, by 1.09 eV an atom; and C after HI, by 0.83 eV an atom. The model keeps such atoms on top, for another dose to remove, so a real film may be less pure, or that solid. The precursor's carbon has no sink in the model's main runs, so any that stays shuts the face, and limits the growth by assumption. A lack of deposition by the precursor alone, or a window's upper end, is therefore no sign that it's stable. In the other limit, if its carbon can also become graphite with no barrier, which may be too easy, the precursor alone first goes on depositing at 400 °C in rev-vdW-DF2.", "r²SCAN+rVV10": 423.0, "optB88-vdW": 598.0, "RPBE": 348.0}, {"member": "RhF6", "note": "Perhaps lower in rev-vdW-DF2. With shared crowding, 373 K. The cycles already deposit from 323 K in optB88-vdW (solid RhI3), and only the favouring of that solid keeps this from counting. How much of it would form wasn't calculated. At 275 °C rev-vdW-DF2 favours solid RhF3 after RhF6, by 0.70 eV an atom. The model keeps such atoms on top, for another dose to remove, so a real film may be less pure, or that solid. That rate is an upper bound, and the pressure can be several powers of ten off, so any etching, onset or end of growth there is unsure. Up to 400 °C the film is etched as RhF5 in only some functionals (400 °C in RPBE), so that may be their error. Up to 400 °C the film is etched as RhF4 in only some functionals (350 to 375 °C in RPBE), so that may be their error. Near or below the simulated amounts of F*, DFT's layers rebuild the face or react, so their saturation is unsure, and a real face may go on reacting.", "rev-vdW-DF2": 323.0, "r²SCAN+rVV10": 348.0, "optB88-vdW": 348.0, "RPBE": 548.0}, {"member": "RhH(CO)4", "note": "Perhaps lower in rev-vdW-DF2 and RPBE. The cycles already deposit from 323 K in optB88-vdW (solid RhI3), and only the favouring of that solid keeps this from counting. How much of it would form wasn't calculated. At 50 °C rev-vdW-DF2 favours solid RhI3 after HI, by 0.13 eV an atom. The model keeps such atoms on top, for another dose to remove, so a real film may be less pure, or that solid. The precursor's carbon has no sink in the model's main runs, so any that stays shuts the face, and limits the growth by assumption. A lack of deposition by the precursor alone, or a window's upper end, is therefore no sign that it's stable. In the other limit, if its carbon can also become graphite with no barrier, which may be too easy, the precursor alone first goes on depositing at 75 °C in rev-vdW-DF2. Only thresholds tell the two apart, so it may still rise in step with the dose.", "rev-vdW-DF2": 323.0, "r²SCAN+rVV10": 348.0, "optB88-vdW": 348.0, "RPBE": 323.0}, {"member": "RhH(PF3)4", "note": "None up to 923 K in rev-vdW-DF2, r²SCAN+rVV10, optB88-vdW and RPBE. The cycles already deposit from 323 K in rev-vdW-DF2 (solid Rh2P), 323 K in r²SCAN+rVV10 (solid RhI3) and 323 K in optB88-vdW (solid RhI3), and only the favouring of that solid keeps this from counting. How much of it would form wasn't calculated. "}, {"member": "[RhCl(CO)2]2", "note": "With shared crowding, 448 K. The precursor's carbon has no sink in the model's main runs, so any that stays shuts the face, and limits the growth by assumption. A lack of deposition by the precursor alone, or a window's upper end, is therefore no sign that it's stable. In the other limit, if its carbon can also become graphite with no barrier, which may be too easy, the precursor alone first goes on depositing at 250 °C in rev-vdW-DF2. RhCl3 (which is assumed to be as volatile as RhI3) leaves as fast as its vapour pressure in the model allows at 475 to 650 °C in rev-vdW-DF2; 550 to 650 °C in r²SCAN+rVV10; 525 to 650 °C in optB88-vdW. That rate is an upper bound, and the pressure can be several powers of ten off, so any etching, onset or end of growth there is unsure.", "rev-vdW-DF2": 398.0, "r²SCAN+rVV10": 423.0, "optB88-vdW": 373.0, "RPBE": 348.0}, {"member": "[RhCl(PF3)2]2", "note": "Perhaps lower in rev-vdW-DF2 and RPBE. With shared crowding, 498 K. The model keeps such atoms on top, for another dose to remove, so a real film may be less pure, or that solid. RhCl3 (which is assumed to be as volatile as RhI3) leaves as fast as its vapour pressure in the model allows at 550 to 625 °C in r²SCAN+rVV10; 525 °C in optB88-vdW. That rate is an upper bound, and the pressure can be several powers of ten off, so any etching, onset or end of growth there is unsure. At 50 °C in rev-vdW-DF2 the face grows under a layer of RhCl3*, whose volatility is assumed and whose size is rough, so that growth may be false.", "rev-vdW-DF2": 323.0, "r²SCAN+rVV10": 348.0, "optB88-vdW": 348.0, "RPBE": 323.0}]}, {"quantity": "the lowest temperature at which the precursor by itself goes on depositing its metal, or a carbide, nitride, oxide or phosphide of it, in K", "methods_and_checks": ["Our own mean-field simulations of thermal ALD on one face of the film, every 25 °C from 50 to 650 °C, with rate constants from plane-wave DFT: rev-vdW-DF2's structures and vibrations, and each functional's single points. The model has only the film's own surface and buries free carbon only where a quantity says so, so it can miss the decomposition that ends a real window. It assumes that by-products never return, so that an uphill cycle can run, that a dose of Si or B limits itself, and that just one layer of a compound film can react in a cycle, and mixes freely. It also assumes that H and a co-reactant's own species don't crowd the precursor's, though in DFT's layers they do. Many windows rest on that, so a note gives rev-vdW-DF2's value with shared crowding where it differs. Each cycle has its own list of steps, whose choice can change a carbon-bearing precursor's growth hundreds of times, and decide whether there is any. A full layer can jam, since a step's products need their whole size in it, which can give a false lack of growth. Growth can be very sensitive to those sizes: making one residue 7% smaller cut one cycle's a hundredfold, and giving fragments that differ only in H their own sizes, in place of one, moved some onsets by over 200 K, in several functionals alike. Growth counts as the film's where it's near its composition, the precursor doesn't go on depositing with its residues, and no one foreign solid stays favoured, with over one atom a nm² of its foreign elements on the face, through all the doses (in unlimited growth, the precursor's) of the last cycle, or of most of the last ones where they swing. One usually is after some dose, so a real film may be impure. Growth doesn't count as self-limited where a longer dose of the precursor, or of a co-reactant with Al or Zn, was found to raise the deposit steeply, to several layers. All four functionals put every checked deposition from a halide, a carbonyl or RuO4 too far uphill, by about half of its enthalpy's mean size, so a lack of growth, or etching, may be false even where they agree. This model missed our pass mark against published processes (70% of each outcome right, and temperatures within 50 K, better than guessing their median and 75% in order). So did an earlier version, whose cases guided its changes. It ran at its own doses, on flat faces, and is fitted to no case, but wasn't built blind to any. Growth counted, self-limited or not, at any temperature that the paper tried, unless one foreign solid stayed favoured. The figures are rev-vdW-DF2's. Its new cases are too few for a pass. Of 6 processes that grew the metal, it grew it in 3, but all of those are just old cases with one more dose. In 6 that grew an oxide or a nitride, it grew no metal, but nothing else either. For 7 precursors, its temperatures of decomposition were a mean 219 K from the published ones (42% of the absolute temperature; +162 K with its sign), or 120 K (23%; +40 K) if their carbon can become graphite, against 85 K for guessing their median. Many of the published ones are only upper bounds, and one is disputed. On the old cases, which are no test of the changes, it grew the metal in 19 of the 24 that did (RPBE in 4, and rev-vdW-DF2 in 2 if every adsorbate crowds every other), and wrongly in 3 of the 11 that didn't. It was off by 78 K (16%; +58 K) in 18 lowest reported temperatures of growth, against 47 K for guessing, and by 267 K (50%; +255 K) in 8 of decomposition, or 126 K (24%; +37 K) with graphite, against 86 K. Temperatures outside 50 to 650 °C count as those ends, and without graphite 9 of the 15 precursors didn't decompose below 650 °C. Most of the processes that grew the metal burn the ligands of Ru, Rh or Ir, and none confirms the model's growth from a chloride, or of a silicide or an aluminide. The model also missed our pass mark on published processes for Co, Cu, Ni, Pt, W and four nitrides, with no silicide or aluminide among them. They were listed beforehand, but the model was then changed after runs on closely related cycles, and a few weren't calculated. In rev-vdW-DF2 it grew the metal in 13 of 15 that did (7 if every adsorbate crowds every other, and 4 in RPBE), though two of those were only a Cu precursor's own decomposition. The count stayed at 13 until more of nitrogen's steps were added, which made it 14, but that came after these results had been seen, so the gain is no test. It grew the metal in just 2 of 12 more that had been set aside as poorer tests. It grew a conducting nitride in 2 of 10 that did, and only from 450 °C. Of 28 that gave an oxide, another nitride or nothing, it wrongly grew the conductor in 11 (4 with that crowding), and nothing in 14. With O₂ or O₃ as the only co-reactant, all 12 processes of Co, Cu, Ni and W really gave oxides, but it gave the metal in 7. It was off by a mean 122 K (23% of the absolute temperature; +89 K with its sign) in 11 lowest reported temperatures of growth, most of all on the nitrides, against 79 K for guessing their median. In 11 temperatures of decomposition, many only bounds and none on Cu or Ni, it was off by 264 K (51%; +264 K), or 135 K (26%; +84 K) with graphite, against 66 K. Those figures count as 650 °C the 2 that didn't grow below that, and the 7 that didn't decompose (1 with graphite)."], "members": [{"member": "Rh(C2H4)2(acac)", "note": "No temperature can be given in rev-vdW-DF2, r²SCAN+rVV10, optB88-vdW and RPBE. The precursor's carbon has no sink in the model's main runs, so any that stays shuts the face, and limits the growth by assumption. A lack of deposition by the precursor alone, or a window's upper end, is therefore no sign that it's stable."}, {"member": "Rh(C2H4)2Cp", "note": "No temperature can be given in rev-vdW-DF2, r²SCAN+rVV10, optB88-vdW and RPBE. The precursor's carbon has no sink in the model's main runs, so any that stays shuts the face, and limits the growth by assumption. A lack of deposition by the precursor alone, or a window's upper end, is therefore no sign that it's stable. In the other limit, if its carbon can also become graphite with no barrier, which may be too easy, the precursor alone first goes on depositing at 350 °C in rev-vdW-DF2."}, {"member": "Rh(CH2CHCH2)(CO)2", "note": "With shared crowding, 473 K. The precursor's carbon has no sink in the model's main runs, so any that stays shuts the face, and limits the growth by assumption. A lack of deposition by the precursor alone, or a window's upper end, is therefore no sign that it's stable. In the other limit, if its carbon can also become graphite with no barrier, which may be too easy, the precursor alone first goes on depositing at 200 °C in rev-vdW-DF2.", "rev-vdW-DF2": 498.0, "r²SCAN+rVV10": 498.0, "optB88-vdW": 473.0, "RPBE": 473.0}, {"member": "Rh(CH2CHCH2)3", "note": "No temperature can be given in RPBE. With shared crowding, 698 K. As the precursor lands, a ligand already lets go of much of its hold on the metal, so its binding includes that, and its first barriers aren't those of the whole molecule. Whether a search finds such a form is partly chance, and can make similar precursors' binding differ by over 2 eV. The precursor's carbon has no sink in the model's main runs, so any that stays shuts the face, and limits the growth by assumption. A lack of deposition by the precursor alone, or a window's upper end, is therefore no sign that it's stable.", "rev-vdW-DF2": 673.0, "r²SCAN+rVV10": 698.0}, {"member": "Rh(CH2CHCHCH2)Cp", "note": "No temperature can be given in RPBE. As the precursor lands, a ligand already lets go of much of its hold on the metal, so its binding includes that, and its first barriers aren't those of the whole molecule. Whether a search finds such a form is partly chance, and can make similar precursors' binding differ by over 2 eV. The precursor's carbon has no sink in the model's main runs, so any that stays shuts the face, and limits the growth by assumption. A lack of deposition by the precursor alone, or a window's upper end, is therefore no sign that it's stable. In the other limit, if its carbon can also become graphite with no barrier, which may be too easy, the precursor alone first goes on depositing at 450 °C in rev-vdW-DF2.", "rev-vdW-DF2": 823.0, "r²SCAN+rVV10": 848.0, "optB88-vdW": 798.0}, {"member": "Rh(EtCp)(CO)2", "note": "With shared crowding, 673 K. The precursor's carbon has no sink in the model's main runs, so any that stays shuts the face, and limits the growth by assumption. A lack of deposition by the precursor alone, or a window's upper end, is therefore no sign that it's stable. In the other limit, if its carbon can also become graphite with no barrier, which may be too easy, the precursor alone first goes on depositing at 325 °C in rev-vdW-DF2.", "rev-vdW-DF2": 773.0, "r²SCAN+rVV10": 823.0, "optB88-vdW": 673.0, "RPBE": 348.0}, {"member": "Rh(EtCp)(chd)", "note": "No temperature can be given in rev-vdW-DF2, r²SCAN+rVV10, optB88-vdW and RPBE. The precursor's carbon has no sink in the model's main runs, so any that stays shuts the face, and limits the growth by assumption. A lack of deposition by the precursor alone, or a window's upper end, is therefore no sign that it's stable. In the other limit, if its carbon can also become graphite with no barrier, which may be too easy, the precursor alone first goes on depositing at 325 °C in rev-vdW-DF2."}, {"member": "Rh(EtCp)(cod)", "note": "No temperature can be given in rev-vdW-DF2, r²SCAN+rVV10, optB88-vdW and RPBE. The precursor's carbon has no sink in the model's main runs, so any that stays shuts the face, and limits the growth by assumption. A lack of deposition by the precursor alone, or a window's upper end, is therefore no sign that it's stable. In the other limit, if its carbon can also become graphite with no barrier, which may be too easy, the precursor alone first goes on depositing at 325 °C in rev-vdW-DF2."}, {"member": "Rh(Me-amd)(CO)2", "note": "That run has only the shared steps, and may crowd the precursor's own O, N or Si differently, so either result may be false. The precursor's carbon has no sink in the model's main runs, so any that stays shuts the face, and limits the growth by assumption. A lack of deposition by the precursor alone, or a window's upper end, is therefore no sign that it's stable. In the other limit, if its carbon can also become graphite with no barrier, which may be too easy, the precursor alone first goes on depositing at 275 °C in rev-vdW-DF2.", "rev-vdW-DF2": 548.0, "optB88-vdW": 548.0, "RPBE": 373.0}, {"member": "Rh(MeCp)(chd)", "note": "No temperature can be given in rev-vdW-DF2, r²SCAN+rVV10 and RPBE. The precursor's carbon has no sink in the model's main runs, so any that stays shuts the face, and limits the growth by assumption. A lack of deposition by the precursor alone, or a window's upper end, is therefore no sign that it's stable. In the other limit, if its carbon can also become graphite with no barrier, which may be too easy, the precursor alone first goes on depositing at 375 °C in rev-vdW-DF2.", "optB88-vdW": 848.0}, {"member": "Rh(acac)(CO)2", "note": "No temperature can be given in RPBE. The precursor's carbon has no sink in the model's main runs, so any that stays shuts the face, and limits the growth by assumption. A lack of deposition by the precursor alone, or a window's upper end, is therefore no sign that it's stable. Near or below the simulated amounts of CHC*, DFT's layers rebuild the face or react, so their saturation is unsure, and a real face may go on reacting.", "rev-vdW-DF2": 523.0, "r²SCAN+rVV10": 548.0, "optB88-vdW": 473.0}, {"member": "Rh(acac)(cod)", "note": "No temperature can be given in rev-vdW-DF2, r²SCAN+rVV10, optB88-vdW and RPBE. The precursor's carbon has no sink in the model's main runs, so any that stays shuts the face, and limits the growth by assumption. A lack of deposition by the precursor alone, or a window's upper end, is therefore no sign that it's stable. In the other limit, if its carbon can also become graphite with no barrier, which may be too easy, the precursor alone first goes on depositing at 375 °C in rev-vdW-DF2."}, {"member": "Rh(acac)3", "note": "No temperature can be given in rev-vdW-DF2, r²SCAN+rVV10, optB88-vdW and RPBE. The precursor's carbon has no sink in the model's main runs, so any that stays shuts the face, and limits the growth by assumption. A lack of deposition by the precursor alone, or a window's upper end, is therefore no sign that it's stable. In the other limit, if its carbon can also become graphite with no barrier, which may be too easy, the precursor alone first goes on depositing at 225 °C in rev-vdW-DF2."}, {"member": "Rh(cod)Cp", "note": "No temperature can be given in rev-vdW-DF2, r²SCAN+rVV10, optB88-vdW and RPBE. The precursor's carbon has no sink in the model's main runs, so any that stays shuts the face, and limits the growth by assumption. A lack of deposition by the precursor alone, or a window's upper end, is therefore no sign that it's stable. In the other limit, if its carbon can also become graphite with no barrier, which may be too easy, the precursor alone first goes on depositing at 375 °C in rev-vdW-DF2."}, {"member": "Rh(hfac)(CO)2", "note": "No temperature can be given in rev-vdW-DF2, r²SCAN+rVV10, optB88-vdW and RPBE. The precursor's carbon has no sink in the model's main runs, so any that stays shuts the face, and limits the growth by assumption. A lack of deposition by the precursor alone, or a window's upper end, is therefore no sign that it's stable. In the other limit, if its carbon can also become graphite with no barrier, which may be too easy, the precursor alone still stops up to 650 °C in rev-vdW-DF2. Other residues, or fragments that don't reach bare C, can still shut the face, so that is no sign of stability either."}, {"member": "RhCl3", "note": "In rev-vdW-DF2, if it is as volatile as RhI3, RhCl3's dose is over 10,000 times its vapour pressure at 50 to 575 °C, so it would probably just condense there. The model doesn't let it, so any growth there may be false.", "rev-vdW-DF2": 523.0, "optB88-vdW": 523.0, "RPBE": 423.0}, {"member": "RhCp(CO)2", "note": "No temperature can be given in rev-vdW-DF2, r²SCAN+rVV10, optB88-vdW and RPBE. The precursor's carbon has no sink in the model's main runs, so any that stays shuts the face, and limits the growth by assumption. A lack of deposition by the precursor alone, or a window's upper end, is therefore no sign that it's stable. In the other limit, if its carbon can also become graphite with no barrier, which may be too easy, the precursor alone first goes on depositing at 400 °C in rev-vdW-DF2."}, {"member": "RhF6", "note": "None up to 923 K in rev-vdW-DF2, r²SCAN+rVV10, optB88-vdW and RPBE. That rate is an upper bound, and the pressure can be several powers of ten off, so any etching, onset or end of growth there is unsure. Near or below the simulated amounts of F*, DFT's layers rebuild the face or react, so their saturation is unsure, and a real face may go on reacting."}, {"member": "RhH(CO)4", "note": "Perhaps lower in optB88-vdW and RPBE. The precursor's carbon has no sink in the model's main runs, so any that stays shuts the face, and limits the growth by assumption. A lack of deposition by the precursor alone, or a window's upper end, is therefore no sign that it's stable. In the other limit, if its carbon can also become graphite with no barrier, which may be too easy, the precursor alone first goes on depositing at 75 °C in rev-vdW-DF2.", "rev-vdW-DF2": 348.0, "r²SCAN+rVV10": 373.0, "optB88-vdW": 323.0, "RPBE": 323.0}, {"member": "RhH(PF3)4", "note": "None up to 923 K in RPBE. Perhaps lower in rev-vdW-DF2, r²SCAN+rVV10 and optB88-vdW.", "rev-vdW-DF2": 323.0, "r²SCAN+rVV10": 323.0, "optB88-vdW": 323.0}, {"member": "[RhCl(CO)2]2", "note": "The precursor's carbon has no sink in the model's main runs, so any that stays shuts the face, and limits the growth by assumption. A lack of deposition by the precursor alone, or a window's upper end, is therefore no sign that it's stable. In the other limit, if its carbon can also become graphite with no barrier, which may be too easy, the precursor alone first goes on depositing at 250 °C in rev-vdW-DF2. RhCl3 (which is assumed to be as volatile as RhI3) leaves as fast as its vapour pressure in the model allows at 475 to 650 °C in rev-vdW-DF2; 550 to 650 °C in r²SCAN+rVV10; 525 to 650 °C in optB88-vdW. That rate is an upper bound, and the pressure can be several powers of ten off, so any etching, onset or end of growth there is unsure.", "rev-vdW-DF2": 523.0, "optB88-vdW": 523.0, "RPBE": 423.0}, {"member": "[RhCl(PF3)2]2", "note": "RhCl3 (which is assumed to be as volatile as RhI3) leaves as fast as its vapour pressure in the model allows at 550 to 625 °C in r²SCAN+rVV10; 525 °C in optB88-vdW. That rate is an upper bound, and the pressure can be several powers of ten off, so any etching, onset or end of growth there is unsure.", "rev-vdW-DF2": 648.0, "r²SCAN+rVV10": 698.0, "optB88-vdW": 623.0, "RPBE": 548.0}]}, {"quantity": "the lowest temperature at which one dose of the precursor by itself leaves a C atom a nm² in broken ligands, in K", "methods_and_checks": ["Our own mean-field simulations of thermal ALD on one face of the film, every 25 °C from 50 to 650 °C, with rate constants from plane-wave DFT: rev-vdW-DF2's structures and vibrations, and each functional's single points. The model has only the film's own surface and buries free carbon only where a quantity says so, so it can miss the decomposition that ends a real window. It assumes that by-products never return, so that an uphill cycle can run, that a dose of Si or B limits itself, and that just one layer of a compound film can react in a cycle, and mixes freely. It also assumes that H and a co-reactant's own species don't crowd the precursor's, though in DFT's layers they do. Many windows rest on that, so a note gives rev-vdW-DF2's value with shared crowding where it differs. Each cycle has its own list of steps, whose choice can change a carbon-bearing precursor's growth hundreds of times, and decide whether there is any. A full layer can jam, since a step's products need their whole size in it, which can give a false lack of growth. Growth can be very sensitive to those sizes: making one residue 7% smaller cut one cycle's a hundredfold, and giving fragments that differ only in H their own sizes, in place of one, moved some onsets by over 200 K, in several functionals alike. Growth counts as the film's where it's near its composition, the precursor doesn't go on depositing with its residues, and no one foreign solid stays favoured, with over one atom a nm² of its foreign elements on the face, through all the doses (in unlimited growth, the precursor's) of the last cycle, or of most of the last ones where they swing. One usually is after some dose, so a real film may be impure. Growth doesn't count as self-limited where a longer dose of the precursor, or of a co-reactant with Al or Zn, was found to raise the deposit steeply, to several layers. All four functionals put every checked deposition from a halide, a carbonyl or RuO4 too far uphill, by about half of its enthalpy's mean size, so a lack of growth, or etching, may be false even where they agree. This model missed our pass mark against published processes (70% of each outcome right, and temperatures within 50 K, better than guessing their median and 75% in order). So did an earlier version, whose cases guided its changes. It ran at its own doses, on flat faces, and is fitted to no case, but wasn't built blind to any. Growth counted, self-limited or not, at any temperature that the paper tried, unless one foreign solid stayed favoured. The figures are rev-vdW-DF2's. Its new cases are too few for a pass. Of 6 processes that grew the metal, it grew it in 3, but all of those are just old cases with one more dose. In 6 that grew an oxide or a nitride, it grew no metal, but nothing else either. For 7 precursors, its temperatures of decomposition were a mean 219 K from the published ones (42% of the absolute temperature; +162 K with its sign), or 120 K (23%; +40 K) if their carbon can become graphite, against 85 K for guessing their median. Many of the published ones are only upper bounds, and one is disputed. On the old cases, which are no test of the changes, it grew the metal in 19 of the 24 that did (RPBE in 4, and rev-vdW-DF2 in 2 if every adsorbate crowds every other), and wrongly in 3 of the 11 that didn't. It was off by 78 K (16%; +58 K) in 18 lowest reported temperatures of growth, against 47 K for guessing, and by 267 K (50%; +255 K) in 8 of decomposition, or 126 K (24%; +37 K) with graphite, against 86 K. Temperatures outside 50 to 650 °C count as those ends, and without graphite 9 of the 15 precursors didn't decompose below 650 °C. Most of the processes that grew the metal burn the ligands of Ru, Rh or Ir, and none confirms the model's growth from a chloride, or of a silicide or an aluminide. The model also missed our pass mark on published processes for Co, Cu, Ni, Pt, W and four nitrides, with no silicide or aluminide among them. They were listed beforehand, but the model was then changed after runs on closely related cycles, and a few weren't calculated. In rev-vdW-DF2 it grew the metal in 13 of 15 that did (7 if every adsorbate crowds every other, and 4 in RPBE), though two of those were only a Cu precursor's own decomposition. The count stayed at 13 until more of nitrogen's steps were added, which made it 14, but that came after these results had been seen, so the gain is no test. It grew the metal in just 2 of 12 more that had been set aside as poorer tests. It grew a conducting nitride in 2 of 10 that did, and only from 450 °C. Of 28 that gave an oxide, another nitride or nothing, it wrongly grew the conductor in 11 (4 with that crowding), and nothing in 14. With O₂ or O₃ as the only co-reactant, all 12 processes of Co, Cu, Ni and W really gave oxides, but it gave the metal in 7. It was off by a mean 122 K (23% of the absolute temperature; +89 K with its sign) in 11 lowest reported temperatures of growth, most of all on the nitrides, against 79 K for guessing their median. In 11 temperatures of decomposition, many only bounds and none on Cu or Ni, it was off by 264 K (51%; +264 K), or 135 K (26%; +84 K) with graphite, against 66 K. Those figures count as 650 °C the 2 that didn't grow below that, and the 7 that didn't decompose (1 with graphite)."], "members": [{"member": "Rh(C2H4)2(acac)", "note": "None up to 923 K in RPBE. Perhaps lower in rev-vdW-DF2, r²SCAN+rVV10 and optB88-vdW. The precursor's carbon has no sink in the model's main runs, so any that stays shuts the face, and limits the growth by assumption. A lack of deposition by the precursor alone, or a window's upper end, is therefore no sign that it's stable.", "rev-vdW-DF2": 323.0, "r²SCAN+rVV10": 323.0, "optB88-vdW": 323.0}, {"member": "Rh(C2H4)2Cp", "note": "None up to 923 K in RPBE. Perhaps lower in rev-vdW-DF2, r²SCAN+rVV10 and optB88-vdW. The precursor's carbon has no sink in the model's main runs, so any that stays shuts the face, and limits the growth by assumption. A lack of deposition by the precursor alone, or a window's upper end, is therefore no sign that it's stable. In the other limit, if its carbon can also become graphite with no barrier, which may be too easy, the precursor alone first goes on depositing at 350 °C in rev-vdW-DF2.", "rev-vdW-DF2": 323.0, "r²SCAN+rVV10": 323.0, "optB88-vdW": 323.0}, {"member": "Rh(CH2CHCH2)(CO)2", "note": "Perhaps lower in rev-vdW-DF2, r²SCAN+rVV10, optB88-vdW and RPBE. The precursor's carbon has no sink in the model's main runs, so any that stays shuts the face, and limits the growth by assumption. A lack of deposition by the precursor alone, or a window's upper end, is therefore no sign that it's stable. In the other limit, if its carbon can also become graphite with no barrier, which may be too easy, the precursor alone first goes on depositing at 200 °C in rev-vdW-DF2.", "rev-vdW-DF2": 323.0, "r²SCAN+rVV10": 323.0, "optB88-vdW": 323.0, "RPBE": 323.0}, {"member": "Rh(CH2CHCH2)3", "note": "Perhaps lower in rev-vdW-DF2, r²SCAN+rVV10, optB88-vdW and RPBE. As the precursor lands, a ligand already lets go of much of its hold on the metal, so its binding includes that, and its first barriers aren't those of the whole molecule. Whether a search finds such a form is partly chance, and can make similar precursors' binding differ by over 2 eV. The precursor's carbon has no sink in the model's main runs, so any that stays shuts the face, and limits the growth by assumption. A lack of deposition by the precursor alone, or a window's upper end, is therefore no sign that it's stable.", "rev-vdW-DF2": 323.0, "r²SCAN+rVV10": 323.0, "optB88-vdW": 323.0, "RPBE": 323.0}, {"member": "Rh(CH2CHCHCH2)Cp", "note": "Perhaps lower in rev-vdW-DF2, r²SCAN+rVV10, optB88-vdW and RPBE. As the precursor lands, a ligand already lets go of much of its hold on the metal, so its binding includes that, and its first barriers aren't those of the whole molecule. Whether a search finds such a form is partly chance, and can make similar precursors' binding differ by over 2 eV. The precursor's carbon has no sink in the model's main runs, so any that stays shuts the face, and limits the growth by assumption. A lack of deposition by the precursor alone, or a window's upper end, is therefore no sign that it's stable. In the other limit, if its carbon can also become graphite with no barrier, which may be too easy, the precursor alone first goes on depositing at 450 °C in rev-vdW-DF2.", "rev-vdW-DF2": 323.0, "r²SCAN+rVV10": 323.0, "optB88-vdW": 323.0, "RPBE": 323.0}, {"member": "Rh(EtCp)(CO)2", "note": "Perhaps lower in rev-vdW-DF2, r²SCAN+rVV10, optB88-vdW and RPBE. The precursor's carbon has no sink in the model's main runs, so any that stays shuts the face, and limits the growth by assumption. A lack of deposition by the precursor alone, or a window's upper end, is therefore no sign that it's stable. In the other limit, if its carbon can also become graphite with no barrier, which may be too easy, the precursor alone first goes on depositing at 325 °C in rev-vdW-DF2.", "rev-vdW-DF2": 323.0, "r²SCAN+rVV10": 323.0, "optB88-vdW": 323.0, "RPBE": 323.0}, {"member": "Rh(EtCp)(chd)", "note": "None up to 923 K in RPBE. Perhaps lower in rev-vdW-DF2, r²SCAN+rVV10 and optB88-vdW. The precursor's carbon has no sink in the model's main runs, so any that stays shuts the face, and limits the growth by assumption. A lack of deposition by the precursor alone, or a window's upper end, is therefore no sign that it's stable. In the other limit, if its carbon can also become graphite with no barrier, which may be too easy, the precursor alone first goes on depositing at 325 °C in rev-vdW-DF2.", "rev-vdW-DF2": 323.0, "r²SCAN+rVV10": 323.0, "optB88-vdW": 323.0}, {"member": "Rh(EtCp)(cod)", "note": "None up to 923 K in RPBE. Perhaps lower in rev-vdW-DF2, r²SCAN+rVV10 and optB88-vdW. The precursor's carbon has no sink in the model's main runs, so any that stays shuts the face, and limits the growth by assumption. A lack of deposition by the precursor alone, or a window's upper end, is therefore no sign that it's stable. In the other limit, if its carbon can also become graphite with no barrier, which may be too easy, the precursor alone first goes on depositing at 325 °C in rev-vdW-DF2.", "rev-vdW-DF2": 323.0, "r²SCAN+rVV10": 323.0, "optB88-vdW": 323.0}, {"member": "Rh(Me-amd)(CO)2", "note": "Perhaps lower in rev-vdW-DF2, r²SCAN+rVV10, optB88-vdW and RPBE. That run has only the shared steps, and may crowd the precursor's own O, N or Si differently, so either result may be false. The precursor's carbon has no sink in the model's main runs, so any that stays shuts the face, and limits the growth by assumption. A lack of deposition by the precursor alone, or a window's upper end, is therefore no sign that it's stable. In the other limit, if its carbon can also become graphite with no barrier, which may be too easy, the precursor alone first goes on depositing at 275 °C in rev-vdW-DF2.", "rev-vdW-DF2": 323.0, "r²SCAN+rVV10": 323.0, "optB88-vdW": 323.0, "RPBE": 323.0}, {"member": "Rh(MeCp)(chd)", "note": "None up to 923 K in RPBE. Perhaps lower in rev-vdW-DF2, r²SCAN+rVV10 and optB88-vdW. The precursor's carbon has no sink in the model's main runs, so any that stays shuts the face, and limits the growth by assumption. A lack of deposition by the precursor alone, or a window's upper end, is therefore no sign that it's stable. In the other limit, if its carbon can also become graphite with no barrier, which may be too easy, the precursor alone first goes on depositing at 375 °C in rev-vdW-DF2.", "rev-vdW-DF2": 323.0, "r²SCAN+rVV10": 323.0, "optB88-vdW": 323.0}, {"member": "Rh(acac)(CO)2", "note": "Perhaps lower in rev-vdW-DF2, r²SCAN+rVV10, optB88-vdW and RPBE. The precursor's carbon has no sink in the model's main runs, so any that stays shuts the face, and limits the growth by assumption. A lack of deposition by the precursor alone, or a window's upper end, is therefore no sign that it's stable. Near or below the simulated amounts of CHC*, DFT's layers rebuild the face or react, so their saturation is unsure, and a real face may go on reacting.", "rev-vdW-DF2": 323.0, "r²SCAN+rVV10": 323.0, "optB88-vdW": 323.0, "RPBE": 323.0}, {"member": "Rh(acac)(cod)", "note": "None up to 923 K in RPBE. Perhaps lower in rev-vdW-DF2, r²SCAN+rVV10 and optB88-vdW. The precursor's carbon has no sink in the model's main runs, so any that stays shuts the face, and limits the growth by assumption. A lack of deposition by the precursor alone, or a window's upper end, is therefore no sign that it's stable. In the other limit, if its carbon can also become graphite with no barrier, which may be too easy, the precursor alone first goes on depositing at 375 °C in rev-vdW-DF2.", "rev-vdW-DF2": 323.0, "r²SCAN+rVV10": 323.0, "optB88-vdW": 323.0}, {"member": "Rh(acac)3", "note": "None up to 923 K in RPBE. Perhaps lower in rev-vdW-DF2, r²SCAN+rVV10 and optB88-vdW. The precursor's carbon has no sink in the model's main runs, so any that stays shuts the face, and limits the growth by assumption. A lack of deposition by the precursor alone, or a window's upper end, is therefore no sign that it's stable. In the other limit, if its carbon can also become graphite with no barrier, which may be too easy, the precursor alone first goes on depositing at 225 °C in rev-vdW-DF2.", "rev-vdW-DF2": 323.0, "r²SCAN+rVV10": 323.0, "optB88-vdW": 323.0}, {"member": "Rh(cod)Cp", "note": "None up to 923 K in RPBE. Perhaps lower in rev-vdW-DF2, r²SCAN+rVV10 and optB88-vdW. The precursor's carbon has no sink in the model's main runs, so any that stays shuts the face, and limits the growth by assumption. A lack of deposition by the precursor alone, or a window's upper end, is therefore no sign that it's stable. In the other limit, if its carbon can also become graphite with no barrier, which may be too easy, the precursor alone first goes on depositing at 375 °C in rev-vdW-DF2.", "rev-vdW-DF2": 323.0, "r²SCAN+rVV10": 323.0, "optB88-vdW": 323.0}, {"member": "Rh(hfac)(CO)2", "note": "Perhaps lower in rev-vdW-DF2 and optB88-vdW. The precursor's carbon has no sink in the model's main runs, so any that stays shuts the face, and limits the growth by assumption. A lack of deposition by the precursor alone, or a window's upper end, is therefore no sign that it's stable. In the other limit, if its carbon can also become graphite with no barrier, which may be too easy, the precursor alone still stops up to 650 °C in rev-vdW-DF2. Other residues, or fragments that don't reach bare C, can still shut the face, so that is no sign of stability either.", "rev-vdW-DF2": 323.0, "r²SCAN+rVV10": 348.0, "optB88-vdW": 323.0, "RPBE": 498.0}, {"member": "RhCp(CO)2", "note": "With shared crowding, 373 K. The precursor's carbon has no sink in the model's main runs, so any that stays shuts the face, and limits the growth by assumption. A lack of deposition by the precursor alone, or a window's upper end, is therefore no sign that it's stable. In the other limit, if its carbon can also become graphite with no barrier, which may be too easy, the precursor alone first goes on depositing at 400 °C in rev-vdW-DF2.", "rev-vdW-DF2": 348.0, "r²SCAN+rVV10": 348.0, "optB88-vdW": 373.0, "RPBE": 373.0}, {"member": "RhH(CO)4", "note": "None up to 923 K in rev-vdW-DF2, r²SCAN+rVV10, optB88-vdW and RPBE. The precursor's carbon has no sink in the model's main runs, so any that stays shuts the face, and limits the growth by assumption. A lack of deposition by the precursor alone, or a window's upper end, is therefore no sign that it's stable. In the other limit, if its carbon can also become graphite with no barrier, which may be too easy, the precursor alone first goes on depositing at 75 °C in rev-vdW-DF2."}, {"member": "[RhCl(CO)2]2", "note": "None up to 923 K in rev-vdW-DF2, r²SCAN+rVV10, optB88-vdW and RPBE. The precursor's carbon has no sink in the model's main runs, so any that stays shuts the face, and limits the growth by assumption. A lack of deposition by the precursor alone, or a window's upper end, is therefore no sign that it's stable. In the other limit, if its carbon can also become graphite with no barrier, which may be too easy, the precursor alone first goes on depositing at 250 °C in rev-vdW-DF2. RhCl3 (which is assumed to be as volatile as RhI3) leaves as fast as its vapour pressure in the model allows at 475 to 650 °C in rev-vdW-DF2; 550 to 650 °C in r²SCAN+rVV10; 525 to 650 °C in optB88-vdW. That rate is an upper bound, and the pressure can be several powers of ten off, so any etching, onset or end of growth there is unsure."}], "agreement": {"all methods but RPBE": {"on_each_member's_sign": {"agree": 16, "disagree": 0}, "on_each_pair's_order": {"agree": 0, "disagree": 0, "too_close_to_tell": 120}}, "all methods": {"on_each_member's_sign": {"agree": 16, "disagree": 0}, "on_each_pair's_order": {"agree": 0, "disagree": 1, "too_close_to_tell": 119}}, "r²SCAN+rVV10 against rev-vdW-DF2": {"on_each_member's_sign": {"agree": 16, "disagree": 0}, "on_each_pair's_order": {"agree": 0, "disagree": 0, "too_close_to_tell": 120}, "mean_difference": 1.56, "mean_absolute_difference_as_percent_of_the_mean_size": 0.5, "mean_absolute_difference_in_changes_between_members_as_percent_of_their_mean_size": null}, "optB88-vdW against rev-vdW-DF2": {"on_each_member's_sign": {"agree": 16, "disagree": 0}, "on_each_pair's_order": {"agree": 0, "disagree": 0, "too_close_to_tell": 120}, "mean_difference": 1.56, "mean_absolute_difference_as_percent_of_the_mean_size": 0.5, "mean_absolute_difference_in_changes_between_members_as_percent_of_their_mean_size": null}, "RPBE against rev-vdW-DF2": {"on_each_member's_sign": {"agree": 8, "disagree": 0}, "on_each_pair's_order": {"agree": 0, "disagree": 0, "too_close_to_tell": 28}, "mean_absolute_difference_as_percent_of_the_mean_size": 7.7, "mean_absolute_difference_in_changes_between_members_as_percent_of_their_mean_size": null}}}, {"quantity": "the lowest temperature at which the precursor by itself goes on depositing if its carbon can also become graphite with no barrier, in K", "methods_and_checks": ["Our own mean-field simulations of thermal ALD on one face of the film, every 25 °C from 50 to 650 °C, with rate constants from plane-wave DFT: rev-vdW-DF2's structures and vibrations, and each functional's single points. The model has only the film's own surface and buries free carbon only where a quantity says so, so it can miss the decomposition that ends a real window. It assumes that by-products never return, so that an uphill cycle can run, that a dose of Si or B limits itself, and that just one layer of a compound film can react in a cycle, and mixes freely. It also assumes that H and a co-reactant's own species don't crowd the precursor's, though in DFT's layers they do. Many windows rest on that, so a note gives rev-vdW-DF2's value with shared crowding where it differs. Each cycle has its own list of steps, whose choice can change a carbon-bearing precursor's growth hundreds of times, and decide whether there is any. A full layer can jam, since a step's products need their whole size in it, which can give a false lack of growth. Growth can be very sensitive to those sizes: making one residue 7% smaller cut one cycle's a hundredfold, and giving fragments that differ only in H their own sizes, in place of one, moved some onsets by over 200 K, in several functionals alike. Growth counts as the film's where it's near its composition, the precursor doesn't go on depositing with its residues, and no one foreign solid stays favoured, with over one atom a nm² of its foreign elements on the face, through all the doses (in unlimited growth, the precursor's) of the last cycle, or of most of the last ones where they swing. One usually is after some dose, so a real film may be impure. Growth doesn't count as self-limited where a longer dose of the precursor, or of a co-reactant with Al or Zn, was found to raise the deposit steeply, to several layers. All four functionals put every checked deposition from a halide, a carbonyl or RuO4 too far uphill, by about half of its enthalpy's mean size, so a lack of growth, or etching, may be false even where they agree. This model missed our pass mark against published processes (70% of each outcome right, and temperatures within 50 K, better than guessing their median and 75% in order). So did an earlier version, whose cases guided its changes. It ran at its own doses, on flat faces, and is fitted to no case, but wasn't built blind to any. Growth counted, self-limited or not, at any temperature that the paper tried, unless one foreign solid stayed favoured. The figures are rev-vdW-DF2's. Its new cases are too few for a pass. Of 6 processes that grew the metal, it grew it in 3, but all of those are just old cases with one more dose. In 6 that grew an oxide or a nitride, it grew no metal, but nothing else either. For 7 precursors, its temperatures of decomposition were a mean 219 K from the published ones (42% of the absolute temperature; +162 K with its sign), or 120 K (23%; +40 K) if their carbon can become graphite, against 85 K for guessing their median. Many of the published ones are only upper bounds, and one is disputed. On the old cases, which are no test of the changes, it grew the metal in 19 of the 24 that did (RPBE in 4, and rev-vdW-DF2 in 2 if every adsorbate crowds every other), and wrongly in 3 of the 11 that didn't. It was off by 78 K (16%; +58 K) in 18 lowest reported temperatures of growth, against 47 K for guessing, and by 267 K (50%; +255 K) in 8 of decomposition, or 126 K (24%; +37 K) with graphite, against 86 K. Temperatures outside 50 to 650 °C count as those ends, and without graphite 9 of the 15 precursors didn't decompose below 650 °C. Most of the processes that grew the metal burn the ligands of Ru, Rh or Ir, and none confirms the model's growth from a chloride, or of a silicide or an aluminide. The model also missed our pass mark on published processes for Co, Cu, Ni, Pt, W and four nitrides, with no silicide or aluminide among them. They were listed beforehand, but the model was then changed after runs on closely related cycles, and a few weren't calculated. In rev-vdW-DF2 it grew the metal in 13 of 15 that did (7 if every adsorbate crowds every other, and 4 in RPBE), though two of those were only a Cu precursor's own decomposition. The count stayed at 13 until more of nitrogen's steps were added, which made it 14, but that came after these results had been seen, so the gain is no test. It grew the metal in just 2 of 12 more that had been set aside as poorer tests. It grew a conducting nitride in 2 of 10 that did, and only from 450 °C. Of 28 that gave an oxide, another nitride or nothing, it wrongly grew the conductor in 11 (4 with that crowding), and nothing in 14. With O₂ or O₃ as the only co-reactant, all 12 processes of Co, Cu, Ni and W really gave oxides, but it gave the metal in 7. It was off by a mean 122 K (23% of the absolute temperature; +89 K with its sign) in 11 lowest reported temperatures of growth, most of all on the nitrides, against 79 K for guessing their median. In 11 temperatures of decomposition, many only bounds and none on Cu or Ni, it was off by 264 K (51%; +264 K), or 135 K (26%; +84 K) with graphite, against 66 K. Those figures count as 650 °C the 2 that didn't grow below that, and the 7 that didn't decompose (1 with graphite)."], "members": [{"member": "Rh(C2H4)2(acac)", "note": "No temperature can be given in RPBE. The precursor's carbon has no sink in the model's main runs, so any that stays shuts the face, and limits the growth by assumption. A lack of deposition by the precursor alone, or a window's upper end, is therefore no sign that it's stable.", "rev-vdW-DF2": 423.0, "r²SCAN+rVV10": 448.0, "optB88-vdW": 423.0}, {"member": "Rh(C2H4)2Cp", "note": "No temperature can be given in RPBE. The precursor's carbon has no sink in the model's main runs, so any that stays shuts the face, and limits the growth by assumption. A lack of deposition by the precursor alone, or a window's upper end, is therefore no sign that it's stable. In the other limit, if its carbon can also become graphite with no barrier, which may be too easy, the precursor alone first goes on depositing at 350 °C in rev-vdW-DF2.", "rev-vdW-DF2": 623.0, "r²SCAN+rVV10": 648.0, "optB88-vdW": 648.0}, {"member": "Rh(CH2CHCH2)(CO)2", "note": "The precursor's carbon has no sink in the model's main runs, so any that stays shuts the face, and limits the growth by assumption. A lack of deposition by the precursor alone, or a window's upper end, is therefore no sign that it's stable. In the other limit, if its carbon can also become graphite with no barrier, which may be too easy, the precursor alone first goes on depositing at 200 °C in rev-vdW-DF2.", "rev-vdW-DF2": 473.0, "r²SCAN+rVV10": 498.0, "optB88-vdW": 448.0, "RPBE": 448.0}, {"member": "Rh(CH2CHCH2)3", "note": "As the precursor lands, a ligand already lets go of much of its hold on the metal, so its binding includes that, and its first barriers aren't those of the whole molecule. Whether a search finds such a form is partly chance, and can make similar precursors' binding differ by over 2 eV. The precursor's carbon has no sink in the model's main runs, so any that stays shuts the face, and limits the growth by assumption. A lack of deposition by the precursor alone, or a window's upper end, is therefore no sign that it's stable.", "rev-vdW-DF2": 448.0, "r²SCAN+rVV10": 473.0, "optB88-vdW": 448.0, "RPBE": 423.0}, {"member": "Rh(CH2CHCHCH2)Cp", "note": "As the precursor lands, a ligand already lets go of much of its hold on the metal, so its binding includes that, and its first barriers aren't those of the whole molecule. Whether a search finds such a form is partly chance, and can make similar precursors' binding differ by over 2 eV. The precursor's carbon has no sink in the model's main runs, so any that stays shuts the face, and limits the growth by assumption. A lack of deposition by the precursor alone, or a window's upper end, is therefore no sign that it's stable. In the other limit, if its carbon can also become graphite with no barrier, which may be too easy, the precursor alone first goes on depositing at 450 °C in rev-vdW-DF2.", "rev-vdW-DF2": 723.0, "r²SCAN+rVV10": 773.0, "optB88-vdW": 723.0, "RPBE": 648.0}, {"member": "Rh(EtCp)(CO)2", "note": "With shared crowding, 498 K. The precursor's carbon has no sink in the model's main runs, so any that stays shuts the face, and limits the growth by assumption. A lack of deposition by the precursor alone, or a window's upper end, is therefore no sign that it's stable. In the other limit, if its carbon can also become graphite with no barrier, which may be too easy, the precursor alone first goes on depositing at 325 °C in rev-vdW-DF2.", "rev-vdW-DF2": 598.0, "r²SCAN+rVV10": 648.0, "optB88-vdW": 498.0, "RPBE": 348.0}, {"member": "Rh(EtCp)(chd)", "note": "No temperature can be given in RPBE. The precursor's carbon has no sink in the model's main runs, so any that stays shuts the face, and limits the growth by assumption. A lack of deposition by the precursor alone, or a window's upper end, is therefore no sign that it's stable. In the other limit, if its carbon can also become graphite with no barrier, which may be too easy, the precursor alone first goes on depositing at 325 °C in rev-vdW-DF2.", "rev-vdW-DF2": 598.0, "r²SCAN+rVV10": 623.0, "optB88-vdW": 598.0}, {"member": "Rh(EtCp)(cod)", "note": "No temperature can be given in RPBE. The precursor's carbon has no sink in the model's main runs, so any that stays shuts the face, and limits the growth by assumption. A lack of deposition by the precursor alone, or a window's upper end, is therefore no sign that it's stable. In the other limit, if its carbon can also become graphite with no barrier, which may be too easy, the precursor alone first goes on depositing at 325 °C in rev-vdW-DF2.", "rev-vdW-DF2": 598.0, "r²SCAN+rVV10": 623.0, "optB88-vdW": 623.0}, {"member": "Rh(Me-amd)(CO)2", "note": "That run has only the shared steps, and may crowd the precursor's own O, N or Si differently, so either result may be false. The precursor's carbon has no sink in the model's main runs, so any that stays shuts the face, and limits the growth by assumption. A lack of deposition by the precursor alone, or a window's upper end, is therefore no sign that it's stable. In the other limit, if its carbon can also become graphite with no barrier, which may be too easy, the precursor alone first goes on depositing at 275 °C in rev-vdW-DF2.", "rev-vdW-DF2": 548.0, "optB88-vdW": 548.0, "RPBE": 373.0}, {"member": "Rh(MeCp)(chd)", "note": "No temperature can be given in RPBE. The precursor's carbon has no sink in the model's main runs, so any that stays shuts the face, and limits the growth by assumption. A lack of deposition by the precursor alone, or a window's upper end, is therefore no sign that it's stable. In the other limit, if its carbon can also become graphite with no barrier, which may be too easy, the precursor alone first goes on depositing at 375 °C in rev-vdW-DF2.", "rev-vdW-DF2": 648.0, "r²SCAN+rVV10": 673.0, "optB88-vdW": 648.0}, {"member": "Rh(acac)(CO)2", "note": "The precursor's carbon has no sink in the model's main runs, so any that stays shuts the face, and limits the growth by assumption. A lack of deposition by the precursor alone, or a window's upper end, is therefore no sign that it's stable. Near or below the simulated amounts of CHC*, DFT's layers rebuild the face or react, so their saturation is unsure, and a real face may go on reacting.", "rev-vdW-DF2": 423.0, "r²SCAN+rVV10": 448.0, "optB88-vdW": 423.0, "RPBE": 423.0}, {"member": "Rh(acac)(cod)", "note": "No temperature can be given in RPBE. The precursor's carbon has no sink in the model's main runs, so any that stays shuts the face, and limits the growth by assumption. A lack of deposition by the precursor alone, or a window's upper end, is therefore no sign that it's stable. In the other limit, if its carbon can also become graphite with no barrier, which may be too easy, the precursor alone first goes on depositing at 375 °C in rev-vdW-DF2.", "rev-vdW-DF2": 648.0, "r²SCAN+rVV10": 673.0, "optB88-vdW": 723.0}, {"member": "Rh(acac)3", "note": "No temperature can be given in RPBE. The precursor's carbon has no sink in the model's main runs, so any that stays shuts the face, and limits the growth by assumption. A lack of deposition by the precursor alone, or a window's upper end, is therefore no sign that it's stable. In the other limit, if its carbon can also become graphite with no barrier, which may be too easy, the precursor alone first goes on depositing at 225 °C in rev-vdW-DF2.", "rev-vdW-DF2": 498.0, "r²SCAN+rVV10": 498.0, "optB88-vdW": 473.0}, {"member": "Rh(cod)Cp", "note": "No temperature can be given in RPBE. The precursor's carbon has no sink in the model's main runs, so any that stays shuts the face, and limits the growth by assumption. A lack of deposition by the precursor alone, or a window's upper end, is therefore no sign that it's stable. In the other limit, if its carbon can also become graphite with no barrier, which may be too easy, the precursor alone first goes on depositing at 375 °C in rev-vdW-DF2.", "rev-vdW-DF2": 648.0, "r²SCAN+rVV10": 673.0, "optB88-vdW": 673.0}, {"member": "Rh(hfac)(CO)2", "note": "No temperature can be given in rev-vdW-DF2, r²SCAN+rVV10, optB88-vdW and RPBE. The precursor's carbon has no sink in the model's main runs, so any that stays shuts the face, and limits the growth by assumption. A lack of deposition by the precursor alone, or a window's upper end, is therefore no sign that it's stable. In the other limit, if its carbon can also become graphite with no barrier, which may be too easy, the precursor alone still stops up to 650 °C in rev-vdW-DF2. Other residues, or fragments that don't reach bare C, can still shut the face, so that is no sign of stability either."}, {"member": "RhCp(CO)2", "note": "The precursor's carbon has no sink in the model's main runs, so any that stays shuts the face, and limits the growth by assumption. A lack of deposition by the precursor alone, or a window's upper end, is therefore no sign that it's stable. In the other limit, if its carbon can also become graphite with no barrier, which may be too easy, the precursor alone first goes on depositing at 400 °C in rev-vdW-DF2.", "rev-vdW-DF2": 673.0, "r²SCAN+rVV10": 673.0, "optB88-vdW": 673.0, "RPBE": 598.0}, {"member": "RhH(CO)4", "note": "Perhaps lower in optB88-vdW and RPBE. The precursor's carbon has no sink in the model's main runs, so any that stays shuts the face, and limits the growth by assumption. A lack of deposition by the precursor alone, or a window's upper end, is therefore no sign that it's stable. In the other limit, if its carbon can also become graphite with no barrier, which may be too easy, the precursor alone first goes on depositing at 75 °C in rev-vdW-DF2.", "rev-vdW-DF2": 348.0, "r²SCAN+rVV10": 373.0, "optB88-vdW": 323.0, "RPBE": 323.0}, {"member": "[RhCl(CO)2]2", "note": "The precursor's carbon has no sink in the model's main runs, so any that stays shuts the face, and limits the growth by assumption. A lack of deposition by the precursor alone, or a window's upper end, is therefore no sign that it's stable. In the other limit, if its carbon can also become graphite with no barrier, which may be too easy, the precursor alone first goes on depositing at 250 °C in rev-vdW-DF2. RhCl3 (which is assumed to be as volatile as RhI3) leaves as fast as its vapour pressure in the model allows at 475 to 650 °C in rev-vdW-DF2; 550 to 650 °C in r²SCAN+rVV10; 525 to 650 °C in optB88-vdW. That rate is an upper bound, and the pressure can be several powers of ten off, so any etching, onset or end of growth there is unsure.", "rev-vdW-DF2": 523.0, "optB88-vdW": 523.0, "RPBE": 423.0}]}, {"quantity": "the width of the film's window of self-limited growth up to 400 °C, in K (25 for each temperature in it)", "methods_and_checks": ["Our own mean-field simulations of thermal ALD on one face of the film, every 25 °C from 50 to 650 °C, with rate constants from plane-wave DFT: rev-vdW-DF2's structures and vibrations, and each functional's single points. The model has only the film's own surface and buries free carbon only where a quantity says so, so it can miss the decomposition that ends a real window. It assumes that by-products never return, so that an uphill cycle can run, that a dose of Si or B limits itself, and that just one layer of a compound film can react in a cycle, and mixes freely. It also assumes that H and a co-reactant's own species don't crowd the precursor's, though in DFT's layers they do. Many windows rest on that, so a note gives rev-vdW-DF2's value with shared crowding where it differs. Each cycle has its own list of steps, whose choice can change a carbon-bearing precursor's growth hundreds of times, and decide whether there is any. A full layer can jam, since a step's products need their whole size in it, which can give a false lack of growth. Growth can be very sensitive to those sizes: making one residue 7% smaller cut one cycle's a hundredfold, and giving fragments that differ only in H their own sizes, in place of one, moved some onsets by over 200 K, in several functionals alike. Growth counts as the film's where it's near its composition, the precursor doesn't go on depositing with its residues, and no one foreign solid stays favoured, with over one atom a nm² of its foreign elements on the face, through all the doses (in unlimited growth, the precursor's) of the last cycle, or of most of the last ones where they swing. One usually is after some dose, so a real film may be impure. Growth doesn't count as self-limited where a longer dose of the precursor, or of a co-reactant with Al or Zn, was found to raise the deposit steeply, to several layers. All four functionals put every checked deposition from a halide, a carbonyl or RuO4 too far uphill, by about half of its enthalpy's mean size, so a lack of growth, or etching, may be false even where they agree. This model missed our pass mark against published processes (70% of each outcome right, and temperatures within 50 K, better than guessing their median and 75% in order). So did an earlier version, whose cases guided its changes. It ran at its own doses, on flat faces, and is fitted to no case, but wasn't built blind to any. Growth counted, self-limited or not, at any temperature that the paper tried, unless one foreign solid stayed favoured. The figures are rev-vdW-DF2's. Its new cases are too few for a pass. Of 6 processes that grew the metal, it grew it in 3, but all of those are just old cases with one more dose. In 6 that grew an oxide or a nitride, it grew no metal, but nothing else either. For 7 precursors, its temperatures of decomposition were a mean 219 K from the published ones (42% of the absolute temperature; +162 K with its sign), or 120 K (23%; +40 K) if their carbon can become graphite, against 85 K for guessing their median. Many of the published ones are only upper bounds, and one is disputed. On the old cases, which are no test of the changes, it grew the metal in 19 of the 24 that did (RPBE in 4, and rev-vdW-DF2 in 2 if every adsorbate crowds every other), and wrongly in 3 of the 11 that didn't. It was off by 78 K (16%; +58 K) in 18 lowest reported temperatures of growth, against 47 K for guessing, and by 267 K (50%; +255 K) in 8 of decomposition, or 126 K (24%; +37 K) with graphite, against 86 K. Temperatures outside 50 to 650 °C count as those ends, and without graphite 9 of the 15 precursors didn't decompose below 650 °C. Most of the processes that grew the metal burn the ligands of Ru, Rh or Ir, and none confirms the model's growth from a chloride, or of a silicide or an aluminide. The model also missed our pass mark on published processes for Co, Cu, Ni, Pt, W and four nitrides, with no silicide or aluminide among them. They were listed beforehand, but the model was then changed after runs on closely related cycles, and a few weren't calculated. In rev-vdW-DF2 it grew the metal in 13 of 15 that did (7 if every adsorbate crowds every other, and 4 in RPBE), though two of those were only a Cu precursor's own decomposition. The count stayed at 13 until more of nitrogen's steps were added, which made it 14, but that came after these results had been seen, so the gain is no test. It grew the metal in just 2 of 12 more that had been set aside as poorer tests. It grew a conducting nitride in 2 of 10 that did, and only from 450 °C. Of 28 that gave an oxide, another nitride or nothing, it wrongly grew the conductor in 11 (4 with that crowding), and nothing in 14. With O₂ or O₃ as the only co-reactant, all 12 processes of Co, Cu, Ni and W really gave oxides, but it gave the metal in 7. It was off by a mean 122 K (23% of the absolute temperature; +89 K with its sign) in 11 lowest reported temperatures of growth, most of all on the nitrides, against 79 K for guessing their median. In 11 temperatures of decomposition, many only bounds and none on Cu or Ni, it was off by 264 K (51%; +264 K), or 135 K (26%; +84 K) with graphite, against 66 K. Those figures count as 650 °C the 2 that didn't grow below that, and the 7 that didn't decompose (1 with graphite)."], "members": [{"member": "Rh(C2H4)2(acac)", "note": "The precursor's own deposition leaves 25 K of rev-vdW-DF2's window if its carbon can also become graphite with no barrier. At 275 °C rev-vdW-DF2 favours solid C after Rh(C2H4)2(acac), by 1.03 eV an atom; and C after HI, by 0.81 eV an atom. The model keeps such atoms on top, for another dose to remove, so a real film may be less pure, or that solid. The precursor's carbon has no sink in the model's main runs, so any that stays shuts the face, and limits the growth by assumption. A lack of deposition by the precursor alone, or a window's upper end, is therefore no sign that it's stable.", "rev-vdW-DF2": 275.0, "r²SCAN+rVV10": 250.0, "optB88-vdW": 250.0, "RPBE": 0.0}, {"member": "Rh(C2H4)2Cp", "note": "With shared crowding, 75 K. The precursor's own deposition leaves 75 K of rev-vdW-DF2's window if its carbon can also become graphite with no barrier. At 350 °C rev-vdW-DF2 favours solid C after Rh(C2H4)2Cp, by 0.92 eV an atom; and C after HI, by 0.52 eV an atom. The model keeps such atoms on top, for another dose to remove, so a real film may be less pure, or that solid. The precursor's carbon has no sink in the model's main runs, so any that stays shuts the face, and limits the growth by assumption. A lack of deposition by the precursor alone, or a window's upper end, is therefore no sign that it's stable. In the other limit, if its carbon can also become graphite with no barrier, which may be too easy, the precursor alone first goes on depositing at 350 °C in rev-vdW-DF2. At 200 °C in r²SCAN+rVV10 the cycles don't settle, but swing, and their mean is given. Such swings need the model's uniform layer, and may not be real.", "r²SCAN+rVV10": 225.0, "RPBE": 0.0}, {"member": "Rh(CH2CHCH2)(CO)2", "note": "With shared crowding, 25 K. The precursor's own deposition leaves 75 K of rev-vdW-DF2's window if its carbon can also become graphite with no barrier. At 200 °C rev-vdW-DF2 favours solid C after Rh(CH2CHCH2)(CO)2, by 1.19 eV an atom; and C after HI, by 0.74 eV an atom. The model keeps such atoms on top, for another dose to remove, so a real film may be less pure, or that solid. The precursor's carbon has no sink in the model's main runs, so any that stays shuts the face, and limits the growth by assumption. A lack of deposition by the precursor alone, or a window's upper end, is therefore no sign that it's stable. In the other limit, if its carbon can also become graphite with no barrier, which may be too easy, the precursor alone first goes on depositing at 200 °C in rev-vdW-DF2.", "RPBE": 0.0}, {"member": "Rh(CH2CHCH2)3", "note": "With shared crowding, 250 K. The precursor's own deposition leaves 75 K of rev-vdW-DF2's window if its carbon can also become graphite with no barrier. At 250 °C rev-vdW-DF2 favours solid C after Rh(CH2CHCH2)3, by 1.16 eV an atom; and C after HI, by 0.83 eV an atom. The model keeps such atoms on top, for another dose to remove, so a real film may be less pure, or that solid. As the precursor lands, a ligand already lets go of much of its hold on the metal, so its binding includes that, and its first barriers aren't those of the whole molecule. Whether a search finds such a form is partly chance, and can make similar precursors' binding differ by over 2 eV. The precursor's carbon has no sink in the model's main runs, so any that stays shuts the face, and limits the growth by assumption. A lack of deposition by the precursor alone, or a window's upper end, is therefore no sign that it's stable.", "rev-vdW-DF2": 325.0, "r²SCAN+rVV10": 350.0, "optB88-vdW": 200.0, "RPBE": 50.0}, {"member": "Rh(CH2CHCHCH2)Cp", "note": "At 350 °C rev-vdW-DF2 favours solid C after Rh(CH2CHCHCH2)Cp, by 0.97 eV an atom; and C after HI, by 0.84 eV an atom. The model keeps such atoms on top, for another dose to remove, so a real film may be less pure, or that solid. As the precursor lands, a ligand already lets go of much of its hold on the metal, so its binding includes that, and its first barriers aren't those of the whole molecule. Whether a search finds such a form is partly chance, and can make similar precursors' binding differ by over 2 eV. The precursor's carbon has no sink in the model's main runs, so any that stays shuts the face, and limits the growth by assumption. A lack of deposition by the precursor alone, or a window's upper end, is therefore no sign that it's stable. In the other limit, if its carbon can also become graphite with no barrier, which may be too easy, the precursor alone first goes on depositing at 450 °C in rev-vdW-DF2.", "r²SCAN+rVV10": 275.0, "RPBE": 50.0}, {"member": "Rh(EtCp)(CO)2", "note": "With shared crowding, 75 K. The precursor's own deposition leaves 75 K of rev-vdW-DF2's window if its carbon can also become graphite with no barrier. At 350 °C rev-vdW-DF2 favours solid C after Rh(EtCp)(CO)2, by 0.94 eV an atom; and C after HI, by 0.82 eV an atom. The model keeps such atoms on top, for another dose to remove, so a real film may be less pure, or that solid. The precursor's carbon has no sink in the model's main runs, so any that stays shuts the face, and limits the growth by assumption. A lack of deposition by the precursor alone, or a window's upper end, is therefore no sign that it's stable. In the other limit, if its carbon can also become graphite with no barrier, which may be too easy, the precursor alone first goes on depositing at 325 °C in rev-vdW-DF2.", "r²SCAN+rVV10": 225.0, "RPBE": 0.0}, {"member": "Rh(EtCp)(chd)", "note": "The precursor's own deposition leaves 25 K of rev-vdW-DF2's window if its carbon can also become graphite with no barrier. At 350 °C rev-vdW-DF2 favours solid C after Rh(EtCp)(chd), by 0.81 eV an atom; and C after HI, by 0.71 eV an atom. The model keeps such atoms on top, for another dose to remove, so a real film may be less pure, or that solid. The precursor's carbon has no sink in the model's main runs, so any that stays shuts the face, and limits the growth by assumption. A lack of deposition by the precursor alone, or a window's upper end, is therefore no sign that it's stable. In the other limit, if its carbon can also become graphite with no barrier, which may be too easy, the precursor alone first goes on depositing at 325 °C in rev-vdW-DF2.", "RPBE": 0.0}, {"member": "Rh(EtCp)(cod)", "note": "With shared crowding, 25 K. The precursor's own deposition leaves 50 K of rev-vdW-DF2's window if its carbon can also become graphite with no barrier. At 375 °C rev-vdW-DF2 favours solid C after Rh(EtCp)(cod), by 0.82 eV an atom; and C after HI, by 0.68 eV an atom. The model keeps such atoms on top, for another dose to remove, so a real film may be less pure, or that solid. The precursor's carbon has no sink in the model's main runs, so any that stays shuts the face, and limits the growth by assumption. A lack of deposition by the precursor alone, or a window's upper end, is therefore no sign that it's stable. In the other limit, if its carbon can also become graphite with no barrier, which may be too easy, the precursor alone first goes on depositing at 325 °C in rev-vdW-DF2. At 225 to 250 °C in r²SCAN+rVV10; 250 °C in optB88-vdW the cycles don't settle, but swing, and their mean is given. Such swings need the model's uniform layer, and may not be real.", "optB88-vdW": 75.0, "RPBE": 0.0}, {"member": "Rh(Me-amd)(CO)2", "note": "With shared crowding, 0 K. The precursor's own deposition leaves 0 K of rev-vdW-DF2's window if its carbon can also become graphite with no barrier. The model keeps such atoms on top, for another dose to remove, so a real film may be less pure, or that solid. That run has only the shared steps, and may crowd the precursor's own O, N or Si differently, so either result may be false. The precursor's carbon has no sink in the model's main runs, so any that stays shuts the face, and limits the growth by assumption. A lack of deposition by the precursor alone, or a window's upper end, is therefore no sign that it's stable. In the other limit, if its carbon can also become graphite with no barrier, which may be too easy, the precursor alone first goes on depositing at 275 °C in rev-vdW-DF2. Only thresholds tell the two apart, so it may still rise in step with the dose.", "optB88-vdW": 0.0}, {"member": "Rh(MeCp)(chd)", "note": "With shared crowding, 25 K. The precursor's own deposition leaves 0 K of rev-vdW-DF2's window if its carbon can also become graphite with no barrier. At 400 °C rev-vdW-DF2 favours solid C after Rh(MeCp)(chd), by 1.04 eV an atom; and C after HI, by 0.61 eV an atom. The model keeps such atoms on top, for another dose to remove, so a real film may be less pure, or that solid. The precursor's carbon has no sink in the model's main runs, so any that stays shuts the face, and limits the growth by assumption. A lack of deposition by the precursor alone, or a window's upper end, is therefore no sign that it's stable. In the other limit, if its carbon can also become graphite with no barrier, which may be too easy, the precursor alone first goes on depositing at 375 °C in rev-vdW-DF2.", "rev-vdW-DF2": 50.0, "optB88-vdW": 50.0, "RPBE": 0.0}, {"member": "Rh(acac)(CO)2", "note": "With shared crowding, 0 K. The precursor's own deposition leaves 0 K of rev-vdW-DF2's window if its carbon can also become graphite with no barrier. At 250 °C rev-vdW-DF2 favours solid C after Rh(acac)(CO)2, by 1.16 eV an atom; and C after HI, by 0.83 eV an atom. The model keeps such atoms on top, for another dose to remove, so a real film may be less pure, or that solid. The precursor's carbon has no sink in the model's main runs, so any that stays shuts the face, and limits the growth by assumption. A lack of deposition by the precursor alone, or a window's upper end, is therefore no sign that it's stable. Near or below the simulated amounts of CHC*, DFT's layers rebuild the face or react, so their saturation is unsure, and a real face may go on reacting.", "optB88-vdW": 50.0, "RPBE": 0.0}, {"member": "Rh(acac)(cod)", "note": "With shared crowding, 25 K. The precursor's own deposition leaves 0 K of rev-vdW-DF2's window if its carbon can also become graphite with no barrier. At 400 °C rev-vdW-DF2 favours solid C after Rh(acac)(cod), by 0.93 eV an atom; and C after HI, by 0.54 eV an atom. The model keeps such atoms on top, for another dose to remove, so a real film may be less pure, or that solid. The precursor's carbon has no sink in the model's main runs, so any that stays shuts the face, and limits the growth by assumption. A lack of deposition by the precursor alone, or a window's upper end, is therefore no sign that it's stable. In the other limit, if its carbon can also become graphite with no barrier, which may be too easy, the precursor alone first goes on depositing at 375 °C in rev-vdW-DF2. At 225 to 250 °C in optB88-vdW the cycles don't settle, but swing, and their mean is given. Such swings need the model's uniform layer, and may not be real.", "rev-vdW-DF2": 50.0, "RPBE": 0.0}, {"member": "Rh(acac)3", "note": "With shared crowding, 0 K. The precursor's own deposition leaves 25 K of rev-vdW-DF2's window if its carbon can also become graphite with no barrier. The model keeps such atoms on top, for another dose to remove, so a real film may be less pure, or that solid. The precursor's carbon has no sink in the model's main runs, so any that stays shuts the face, and limits the growth by assumption. A lack of deposition by the precursor alone, or a window's upper end, is therefore no sign that it's stable. In the other limit, if its carbon can also become graphite with no barrier, which may be too easy, the precursor alone first goes on depositing at 225 °C in rev-vdW-DF2.", "rev-vdW-DF2": 225.0, "r²SCAN+rVV10": 200.0, "optB88-vdW": 250.0, "RPBE": 0.0}, {"member": "Rh(cod)Cp", "note": "With shared crowding, 75 K. The precursor's own deposition leaves 75 K of rev-vdW-DF2's window if its carbon can also become graphite with no barrier. At 350 °C rev-vdW-DF2 favours solid C after Rh(cod)Cp, by 1.00 eV an atom; and C after HI, by 0.78 eV an atom. The model keeps such atoms on top, for another dose to remove, so a real film may be less pure, or that solid. The precursor's carbon has no sink in the model's main runs, so any that stays shuts the face, and limits the growth by assumption. A lack of deposition by the precursor alone, or a window's upper end, is therefore no sign that it's stable. In the other limit, if its carbon can also become graphite with no barrier, which may be too easy, the precursor alone first goes on depositing at 375 °C in rev-vdW-DF2. Such swings need the model's uniform layer, and may not be real.", "r²SCAN+rVV10": 200.0, "RPBE": 0.0}, {"member": "Rh(hfac)(CO)2", "note": "With shared crowding, 75 K. At 275 °C rev-vdW-DF2 favours solid C after Rh(hfac)(CO)2, by 0.78 eV an atom; and C after HI, by 0.43 eV an atom. The model keeps such atoms on top, for another dose to remove, so a real film may be less pure, or that solid. The precursor's carbon has no sink in the model's main runs, so any that stays shuts the face, and limits the growth by assumption. A lack of deposition by the precursor alone, or a window's upper end, is therefore no sign that it's stable. In the other limit, if its carbon can also become graphite with no barrier, which may be too easy, the precursor alone still stops up to 650 °C in rev-vdW-DF2. Other residues, or fragments that don't reach bare C, can still shut the face, so that is no sign of stability either. RhF3 leaves as fast as its vapour pressure in the model allows at 400 to 450 °C in rev-vdW-DF2; 500 to 600 °C in r²SCAN+rVV10; 450 to 500 °C in optB88-vdW. That rate is an upper bound, and the pressure can be several powers of ten off, so any etching, onset or end of growth there is unsure. At 275 to 325 °C in RPBE the cycles don't settle, but swing, and their mean is given. Such swings need the model's uniform layer, and may not be real.", "rev-vdW-DF2": 275.0, "r²SCAN+rVV10": 250.0, "optB88-vdW": 275.0}, {"member": "RhCl3", "note": "In rev-vdW-DF2, if it is as volatile as RhI3, RhCl3's dose is over 10,000 times its vapour pressure at 50 to 575 °C, so it would probably just condense there. The model doesn't let it, so any growth there may be false.", "rev-vdW-DF2": 200.0, "r²SCAN+rVV10": 225.0, "optB88-vdW": 200.0}, {"member": "RhCp(CO)2", "note": "At 350 °C rev-vdW-DF2 favours solid C after RhCp(CO)2, by 1.09 eV an atom; and C after HI, by 0.83 eV an atom. The model keeps such atoms on top, for another dose to remove, so a real film may be less pure, or that solid. The precursor's carbon has no sink in the model's main runs, so any that stays shuts the face, and limits the growth by assumption. A lack of deposition by the precursor alone, or a window's upper end, is therefore no sign that it's stable. In the other limit, if its carbon can also become graphite with no barrier, which may be too easy, the precursor alone first goes on depositing at 400 °C in rev-vdW-DF2.", "r²SCAN+rVV10": 250.0}, {"member": "RhF6", "note": "With shared crowding, 50 K. At 275 °C rev-vdW-DF2 favours solid RhF3 after RhF6, by 0.70 eV an atom. The model keeps such atoms on top, for another dose to remove, so a real film may be less pure, or that solid. That rate is an upper bound, and the pressure can be several powers of ten off, so any etching, onset or end of growth there is unsure. Up to 400 °C the film is etched as RhF5 in only some functionals (400 °C in RPBE), so that may be their error. Up to 400 °C the film is etched as RhF4 in only some functionals (350 to 375 °C in RPBE), so that may be their error. Near or below the simulated amounts of F*, DFT's layers rebuild the face or react, so their saturation is unsure, and a real face may go on reacting.", "optB88-vdW": 325.0, "RPBE": 75.0}, {"member": "RhH(CO)4", "note": "At 50 °C rev-vdW-DF2 favours solid RhI3 after HI, by 0.13 eV an atom. The model keeps such atoms on top, for another dose to remove, so a real film may be less pure, or that solid. The precursor's carbon has no sink in the model's main runs, so any that stays shuts the face, and limits the growth by assumption. A lack of deposition by the precursor alone, or a window's upper end, is therefore no sign that it's stable. In the other limit, if its carbon can also become graphite with no barrier, which may be too easy, the precursor alone first goes on depositing at 75 °C in rev-vdW-DF2. Only thresholds tell the two apart, so it may still rise in step with the dose.", "optB88-vdW": 0.0, "RPBE": 0.0}, {"member": "RhH(PF3)4", "rev-vdW-DF2": 0.0, "r²SCAN+rVV10": 0.0, "optB88-vdW": 0.0, "RPBE": 0.0}, {"member": "[RhCl(CO)2]2", "note": "The precursor's carbon has no sink in the model's main runs, so any that stays shuts the face, and limits the growth by assumption. A lack of deposition by the precursor alone, or a window's upper end, is therefore no sign that it's stable. In the other limit, if its carbon can also become graphite with no barrier, which may be too easy, the precursor alone first goes on depositing at 250 °C in rev-vdW-DF2. RhCl3 (which is assumed to be as volatile as RhI3) leaves as fast as its vapour pressure in the model allows at 475 to 650 °C in rev-vdW-DF2; 550 to 650 °C in r²SCAN+rVV10; 525 to 650 °C in optB88-vdW. That rate is an upper bound, and the pressure can be several powers of ten off, so any etching, onset or end of growth there is unsure.", "r²SCAN+rVV10": 200.0, "optB88-vdW": 200.0}, {"member": "[RhCl(PF3)2]2", "note": "With shared crowding, 200 K. The model keeps such atoms on top, for another dose to remove, so a real film may be less pure, or that solid. RhCl3 (which is assumed to be as volatile as RhI3) leaves as fast as its vapour pressure in the model allows at 550 to 625 °C in r²SCAN+rVV10; 525 °C in optB88-vdW. That rate is an upper bound, and the pressure can be several powers of ten off, so any etching, onset or end of growth there is unsure. At 50 °C in rev-vdW-DF2 the face grows under a layer of RhCl3*, whose volatility is assumed and whose size is rough, so that growth may be false.", "rev-vdW-DF2": 225.0, "r²SCAN+rVV10": 225.0, "optB88-vdW": 225.0}]}]}